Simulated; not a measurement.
{"series": "Ordered monolayers: R–SH → RS* + H*; bare rutile SnO₂(110); 4.66 molecules per nm²", "what_changes": "the tail", "about": "These values are gathered from the members' own records, and the series may have further members that aren't given here. A pair of members is compared in the methods that have both. The methods disagree on it if two put it in opposite orders, each by more than any stated margin, and it's otherwise too close to tell if one is within that margin. Signs are counted likewise. A percentage is null where the mean size is within the margin. Agreement between methods doesn't show that they're right.", "quantities": [{"quantity": "the energy of the equation, per molecule, in eV", "methods_and_checks": ["Plane-wave PAW DFT in VASP 6.6.1, at 0 K with no vibrations. rev-vdW-DF2 relaxed the structures, and r²SCAN+rVV10, optB88-vdW and BEEF-vdW are single points on those. These calculations missed our marks against measured monolayers, as their changes of work function are off by 69 to 87%, mostly too negative, and their energies are unchecked. A second, harder search of 55 random layers found a packing over 0.1 eV lower for 3 of them, by up to 0.3 eV (16%). It moved their changes of work function, which depend strongly on the packing, by about 0.14 eV (12%) on average, and by up to 1.6 eV."], "members": [{"member": "R = butyl", "note": "The layer closes the slab's gap, so electrons pass between the molecules and the slab. These functionals' gaps are too small, so the change of work function may be far off: for a thiol on SnO₂ that transfer made about 1 eV (40%) of it.", "rev-vdW-DF2": -1.57, "r²SCAN+rVV10": -1.74, "optB88-vdW": -1.73, "BEEF-vdW": -1.11}, {"member": "R = phenyl", "note": "The layer closes the slab's gap, so electrons pass between the molecules and the slab. These functionals' gaps are too small, so the change of work function may be far off: for a thiol on SnO₂ that transfer made about 1 eV (40%) of it.", "rev-vdW-DF2": -1.53, "r²SCAN+rVV10": -1.71, "optB88-vdW": -1.71}, {"member": "R = benzyl", "note": "The layer closes the slab's gap, so electrons pass between the molecules and the slab. These functionals' gaps are too small, so the change of work function may be far off: for a thiol on SnO₂ that transfer made about 1 eV (40%) of it.", "rev-vdW-DF2": -1.64, "r²SCAN+rVV10": -1.82, "optB88-vdW": -1.85, "BEEF-vdW": -1.08}, {"member": "R = octyl", "note": "The layer closes the slab's gap, so electrons pass between the molecules and the slab. These functionals' gaps are too small, so the change of work function may be far off: for a thiol on SnO₂ that transfer made about 1 eV (40%) of it.", "rev-vdW-DF2": -1.84, "r²SCAN+rVV10": -1.99, "optB88-vdW": -2.14, "BEEF-vdW": -1.33}, {"member": "R = 11-aminoundecyl", "note": "The layer closes the slab's gap, so electrons pass between the molecules and the slab. These functionals' gaps are too small, so the change of work function may be far off: for a thiol on SnO₂ that transfer made about 1 eV (40%) of it.", "rev-vdW-DF2": -2.16, "r²SCAN+rVV10": -2.29, "optB88-vdW": -2.59, "BEEF-vdW": -1.65}, {"member": "R = 11-hydroxyundecyl", "note": "The layer closes the slab's gap, so electrons pass between the molecules and the slab. These functionals' gaps are too small, so the change of work function may be far off: for a thiol on SnO₂ that transfer made about 1 eV (40%) of it.", "rev-vdW-DF2": -2.18, "r²SCAN+rVV10": -2.34, "optB88-vdW": -2.6, "BEEF-vdW": -1.59}, {"member": "R = undec-10-enyl", "note": "The layer closes the slab's gap, so electrons pass between the molecules and the slab. These functionals' gaps are too small, so the change of work function may be far off: for a thiol on SnO₂ that transfer made about 1 eV (40%) of it.", "rev-vdW-DF2": -2.04, "r²SCAN+rVV10": -2.2, "optB88-vdW": -2.42, "BEEF-vdW": -1.5}, {"member": "R = undecyl", "note": "The layer closes the slab's gap, so electrons pass between the molecules and the slab. These functionals' gaps are too small, so the change of work function may be far off: for a thiol on SnO₂ that transfer made about 1 eV (40%) of it.", "rev-vdW-DF2": -2.06, "r²SCAN+rVV10": -2.23, "optB88-vdW": -2.47, "BEEF-vdW": -1.43}, {"member": "R = 12,12,12-trifluorododecyl", "note": "The layer closes the slab's gap, so electrons pass between the molecules and the slab. These functionals' gaps are too small, so the change of work function may be far off: for a thiol on SnO₂ that transfer made about 1 eV (40%) of it.", "rev-vdW-DF2": -2.09, "r²SCAN+rVV10": -2.29, "optB88-vdW": -2.57, "BEEF-vdW": -1.44}, {"member": "R = biphenyl-4-yl", "note": "The layer closes the slab's gap, so electrons pass between the molecules and the slab. These functionals' gaps are too small, so the change of work function may be far off: for a thiol on SnO₂ that transfer made about 1 eV (40%) of it.", "rev-vdW-DF2": -1.92, "r²SCAN+rVV10": -2.11, "optB88-vdW": -2.21, "BEEF-vdW": -1.2}, {"member": "R = dodecyl", "note": "The layer closes the slab's gap, so electrons pass between the molecules and the slab. These functionals' gaps are too small, so the change of work function may be far off: for a thiol on SnO₂ that transfer made about 1 eV (40%) of it.", "rev-vdW-DF2": -2.14, "r²SCAN+rVV10": -2.33, "optB88-vdW": -2.6, "BEEF-vdW": -1.48}, {"member": "R = octadecyl", "note": "The layer closes the slab's gap, so electrons pass between the molecules and the slab. These functionals' gaps are too small, so the change of work function may be far off: for a thiol on SnO₂ that transfer made about 1 eV (40%) of it.", "rev-vdW-DF2": -2.68, "r²SCAN+rVV10": -2.89, "optB88-vdW": -3.35, "BEEF-vdW": -1.82}]}, {"quantity": "the change of work function, in eV", "methods_and_checks": ["Plane-wave PAW DFT in VASP 6.6.1, at 0 K with no vibrations. rev-vdW-DF2 relaxed the structures, and r²SCAN+rVV10, optB88-vdW and BEEF-vdW are single points on those. These calculations missed our marks against measured monolayers, as their changes of work function are off by 69 to 87%, mostly too negative, and their energies are unchecked. A second, harder search of 55 random layers found a packing over 0.1 eV lower for 3 of them, by up to 0.3 eV (16%). It moved their changes of work function, which depend strongly on the packing, by about 0.14 eV (12%) on average, and by up to 1.6 eV."], "members": [{"member": "R = butyl", "note": "The layer closes the slab's gap, so electrons pass between the molecules and the slab. These functionals' gaps are too small, so the change of work function may be far off: for a thiol on SnO₂ that transfer made about 1 eV (40%) of it.", "rev-vdW-DF2": -2.52, "r²SCAN+rVV10": -2.42, "optB88-vdW": -2.53, "BEEF-vdW": -2.37}, {"member": "R = phenyl", "note": "The layer closes the slab's gap, so electrons pass between the molecules and the slab. These functionals' gaps are too small, so the change of work function may be far off: for a thiol on SnO₂ that transfer made about 1 eV (40%) of it.", "rev-vdW-DF2": -2.3, "r²SCAN+rVV10": -2.16, "optB88-vdW": -2.3, "BEEF-vdW": -2.2}, {"member": "R = benzyl", "note": "The layer closes the slab's gap, so electrons pass between the molecules and the slab. These functionals' gaps are too small, so the change of work function may be far off: for a thiol on SnO₂ that transfer made about 1 eV (40%) of it.", "rev-vdW-DF2": -2.74, "r²SCAN+rVV10": -2.4, "optB88-vdW": -2.75, "BEEF-vdW": -2.59}, {"member": "R = octyl", "note": "The layer closes the slab's gap, so electrons pass between the molecules and the slab. These functionals' gaps are too small, so the change of work function may be far off: for a thiol on SnO₂ that transfer made about 1 eV (40%) of it.", "rev-vdW-DF2": -2.65, "r²SCAN+rVV10": -2.31, "optB88-vdW": -2.63, "BEEF-vdW": -2.48}, {"member": "R = 11-aminoundecyl", "note": "The layer closes the slab's gap, so electrons pass between the molecules and the slab. These functionals' gaps are too small, so the change of work function may be far off: for a thiol on SnO₂ that transfer made about 1 eV (40%) of it.", "rev-vdW-DF2": -2.78, "r²SCAN+rVV10": -2.47, "optB88-vdW": -2.78, "BEEF-vdW": -2.61}, {"member": "R = 11-hydroxyundecyl", "note": "The layer closes the slab's gap, so electrons pass between the molecules and the slab. These functionals' gaps are too small, so the change of work function may be far off: for a thiol on SnO₂ that transfer made about 1 eV (40%) of it.", "rev-vdW-DF2": -1.84, "r²SCAN+rVV10": -1.52, "optB88-vdW": -1.84, "BEEF-vdW": -1.67}, {"member": "R = undec-10-enyl", "note": "The layer closes the slab's gap, so electrons pass between the molecules and the slab. These functionals' gaps are too small, so the change of work function may be far off: for a thiol on SnO₂ that transfer made about 1 eV (40%) of it.", "rev-vdW-DF2": -2.36, "r²SCAN+rVV10": -2.02, "optB88-vdW": -2.37, "BEEF-vdW": -2.2}, {"member": "R = undecyl", "note": "The layer closes the slab's gap, so electrons pass between the molecules and the slab. These functionals' gaps are too small, so the change of work function may be far off: for a thiol on SnO₂ that transfer made about 1 eV (40%) of it.", "rev-vdW-DF2": -2.57, "r²SCAN+rVV10": -2.35, "optB88-vdW": -2.57, "BEEF-vdW": -2.41}, {"member": "R = 12,12,12-trifluorododecyl", "note": "The layer closes the slab's gap, so electrons pass between the molecules and the slab. These functionals' gaps are too small, so the change of work function may be far off: for a thiol on SnO₂ that transfer made about 1 eV (40%) of it.", "rev-vdW-DF2": -0.67, "r²SCAN+rVV10": -0.34, "optB88-vdW": -0.66, "BEEF-vdW": -0.49}, {"member": "R = biphenyl-4-yl", "note": "The layer closes the slab's gap, so electrons pass between the molecules and the slab. These functionals' gaps are too small, so the change of work function may be far off: for a thiol on SnO₂ that transfer made about 1 eV (40%) of it.", "rev-vdW-DF2": -2.37, "r²SCAN+rVV10": -2.09, "optB88-vdW": -2.38, "BEEF-vdW": -2.25}, {"member": "R = dodecyl", "note": "The layer closes the slab's gap, so electrons pass between the molecules and the slab. These functionals' gaps are too small, so the change of work function may be far off: for a thiol on SnO₂ that transfer made about 1 eV (40%) of it.", "rev-vdW-DF2": -2.5, "r²SCAN+rVV10": -2.34, "optB88-vdW": -2.5, "BEEF-vdW": -2.34}, {"member": "R = octadecyl", "note": "The layer closes the slab's gap, so electrons pass between the molecules and the slab. These functionals' gaps are too small, so the change of work function may be far off: for a thiol on SnO₂ that transfer made about 1 eV (40%) of it.", "rev-vdW-DF2": -2.4, "r²SCAN+rVV10": -2.4, "optB88-vdW": -2.4, "BEEF-vdW": -2.3}], "agreement": {"margin": 0.3, "all methods": {"on_each_member's_sign": {"agree": 12, "disagree": 0}, "on_each_pair's_order": {"agree": 26, "disagree": 0, "too_close_to_tell": 40}}, "r²SCAN+rVV10 against rev-vdW-DF2": {"on_each_member's_sign": {"agree": 12, "disagree": 0}, "on_each_pair's_order": {"agree": 26, "disagree": 0, "too_close_to_tell": 40}, "mean_difference": 0.24, "mean_absolute_difference_as_percent_of_the_mean_size": 10.4, "mean_absolute_difference_in_changes_between_members_as_percent_of_their_mean_size": 24.0}, "optB88-vdW against rev-vdW-DF2": {"on_each_member's_sign": {"agree": 12, "disagree": 0}, "on_each_pair's_order": {"agree": 30, "disagree": 0, "too_close_to_tell": 36}, "mean_difference": -0.000833, "mean_absolute_difference_as_percent_of_the_mean_size": 0.3, "mean_absolute_difference_in_changes_between_members_as_percent_of_their_mean_size": 1.8}, "BEEF-vdW against rev-vdW-DF2": {"on_each_member's_sign": {"agree": 12, "disagree": 0}, "on_each_pair's_order": {"agree": 28, "disagree": 0, "too_close_to_tell": 38}, "mean_difference": 0.149, "mean_absolute_difference_as_percent_of_the_mean_size": 6.5, "mean_absolute_difference_in_changes_between_members_as_percent_of_their_mean_size": 5.6}}}]}